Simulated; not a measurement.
{"material": "P4₂/mnm IrO₂(100) on R-3m RbTbS₂(10-14)", "family": "metals on semiconductors and insulators", "design": {"substrate": "RbTbS2", "film": "IrO2", "fit": 1}, "method": "One abrupt interface between two stoichiometric slabs in vacuum, at 0 K, with the film strained to the substrate. Indices are on the axes of each space group's standard setting. Each crystal was relaxed beforehand in r²SCAN+rVV10 in VASP. The learned potential PET-MAD ranked its faces and endings, and with D3 chose the arrangement, and but for magnetic metals and some other magnets set the film's thinning and inner displacements and each slab's far face, which DFT holds as they are. r²SCAN+rVV10 in our DFT code (PAW, 480 eV, dipole correction) relaxed up to 6 Å on each side of the interface, and the same atoms of each slab alone, for up to three pairs of endings. The values are those of the pair with the highest work of separation less the cost of its two cuts, which is the potential's less what the bare slabs gain in DFT. Band edges are those of the unstrained bulk crystals in HSE06, plus any spin–orbit shift from r²SCAN in VASP, lined up by the atoms' potentials in each slab's middle, and followed to the interface along any field there.", "check_against_measurements": {"summary": "The barriers were compared with published measurements on 249 pairs, whatever face was measured and with a pair's two barriers related by its measured gap, and were 0.45 eV off for electrons and 0.53 for holes (root mean square), with the largest misses on wide gaps. Their differences between two substrates under one metal beat predicting none, though for electrons only narrowly without the gaps of over 5 eV, but those between two metals on one substrate didn't: they were 0.44 eV off against 0.38, though 70% of those measured at 0.2 eV or more had the right sign. The works were compared with those of 62 pairs, mostly from liquid drops on ceramics or glass and then raised by 28% (the median by which the solid metals' calculated surface energies exceed their liquids' measured surface tensions), and were 0.76 J/m² too high on average, most of all on nitrides, SiC and diamond, and their differences were worse than predicting none (1.04 against 0.54 J/m²). The dipole is unchecked. Where two metals' barriers were calculated to differ by 0.65 eV or more, the measured difference was typically a third of that, so a ranking of metals is the calculation's, and may not hold in real contacts. The 25 electron barriers that were calculated at 0.6 eV or less, with 1.5 eV or more for holes, were 0.5 eV too low on average. About a fifth of the library was added after this comparison: most of its magnets, ordered alloys and semimetals, every crystal of over 24 atoms, and those with Pr, Nd or a noble gas. Eleven electron barriers with those metals, seven of them Cr's, were then 0.77 eV off, or 0.43 without Cr on BN, which was 2.2 eV too low. Three more were stopped unfinished.", "properties": {"electron barrier": {"bar": "missed, with an error in a change of substrate of 0.63 eV, against a bar of 0.40 and 1.31 for predicting no change", "least_change_taken_as_resolved": "0.65 eV"}, "hole barrier": {"bar": "missed, with an error in a change of substrate of 0.80 eV, against a bar of 0.40 and 1.71 for predicting no change", "least_change_taken_as_resolved": "0.8 eV"}}, "failed": {"a barrier's change between two metals on one substrate": "an error of 0.44 eV, against a bar of 0.40 and 0.38 for predicting no change", "work of separation": "an error in a change of 1.04 J/m², against a bar of 0.45 and 0.54 for predicting no change"}}, "known_limit": "Against measurements of liquid metals on crystals with a gap, this method's works of separation did worse than predicting no change. They are those of ideal, clean faces, and can be many times the measured ones, above all on diamond, SiC and nitrides. Where our DFT code holds a lanthanide's 4f shell in the core, it uses pslibrary's PAW files with an added f projector. That projector was set by agreement with VASP, so a repeat in VASP isn't wholly independent.", "warnings": ["The 4f electrons of Tb are held in the core, as for a trivalent atom, by pslibrary's PAW files with an added f projector that was set by agreement with VASP.", "Nothing tests how far the two crystals would react in time, or whether this interface could be grown. Other faces, endings or oxygen contents can give very different values."], "substrate": {"formula": "RbTbS2", "space_group": "R-3m", "lattice_lengths_A": [4.062, 4.062, 22.829], "face": "(10-14)", "cells_in_the_ending": 1, "outer_planes_before_relaxing": "RbTbS, S at 0.4 Å, RbTbS at 3.1 Å", "on_the_relaxed_bare_face": "each element's outermost atom lies at a depth of 0.0 Å for Rb, 0.1 Å for S and 0.5 Å for Tb", "hse06_gap_eV": 3.13, "r2scan_rvv10_gap_without_spin_orbit_coupling_eV": 2.59, "spin_orbit_coupling_included": true, "bare_ionisation_energy_eV": 5.18, "bare_electron_affinity_eV": 2.05}, "film": {"formula": "IrO2", "space_group": "P4_2/mnm", "lattice_lengths_A": [4.47, 4.47, 3.159], "face": "(100)", "cells_in_the_ending": 1, "outer_planes_before_relaxing": "O, Ir at 0.9 Å, O at 1.7 Å, O at 2.2 Å", "on_the_relaxed_bare_face": "each element's outermost atom lies at a depth of 0.0 Å for O and 0.9 Å for Ir", "note": "The lattice lengths are the unstrained crystal's, and the bare levels the strained film's.", "bare_work_function_eV": 6.04}, "fit": "8 cells of IrO₂(100) on 3 of RbTbS₂(10-14), with [010] along [20-2-1], in 108.9 Å² and 228 atoms; the film is strained by +0.0% and −3.6% in the plane and +2.1% along its normal", "values": {"electron_barrier_eV": 1.91, "hole_barrier_eV": 1.22, "work_of_separation_J_per_m2": 1.39, "shortest_distance_across_A": 2.16, "interface_dipole_eV": 2.08}, "standard_errors": {}, "definitions": {"electron_barrier_eV": "The substrate's conduction edge less the Fermi level.", "hole_barrier_eV": "The Fermi level less the substrate's valence edge.", "work_of_separation_J_per_m2": "The energy to part the interface into two relaxed slabs, with the film still strained.", "shortest_distance_across_A": "The shortest distance between an atom of the substrate and one of the film.", "interface_dipole_eV": "How far joining raises the film's levels against the substrate's, from where a common vacuum level puts them."}, "search": ["the learned potential PET-MAD, with D3's dispersion, relaxed 32 placings, and has a work of separation of 1.30 J/m² for this one", "RbTbS₂ ends, before relaxing and in one cell of its face, in RbTbS, S at 0.4 Å, RbTbS at 3.1 Å", "IrO₂ ends, before relaxing and in one cell of its face, in O, Ir at 0.9 Å, O at 1.7 Å, O at 2.2 Å", "the potential has no spin, and was given Y in place of Tb"], "other_endings": [], "bonding": "shortest distance across 2.16 Å (O–Tb, the film's atom first); contacts within 1.17 times their covalent radii and 0.7 Å of both atoms' shortest: O–Tb 2.8 per nm² at 2.16–2.21 Å, Ir–S 3.7 per nm² at 2.40–2.52 Å, O–Rb 4.6 per nm² at 2.49–2.96 Å", "structure": {"cell_A": [[0.0, 8.939, 0.0], [-12.186, 0.0, 0.0], [0.0, 0.0, 48.0]], "symbols": "S Rb Tb S S Rb Tb S S Rb Tb S S Rb Tb S S Rb Tb S S Rb Tb S S Rb Tb S S Rb Tb S S Rb Tb S S Rb Tb S S Rb Tb S S Rb Tb S S Rb Tb S S Rb Tb S S Rb Tb S S Rb Tb S S Rb Tb S S Rb Tb S S Rb Tb S S Rb Tb S S Rb Tb S O Ir O O Ir O O Ir O O Ir O O Ir O O Ir O O Ir O O Ir O O Ir O O Ir O O Ir O O Ir O O Ir O O Ir O O Ir O O Ir O O Ir O O Ir O O Ir O O Ir O O Ir O O Ir O O Ir O O Ir O O Ir O O Ir O O Ir O O Ir O O Ir O O Ir O O Ir O O Ir O O Ir O O Ir O O Ir O O Ir O O Ir O O Ir O O Ir O O Ir O O Ir O O Ir O O Ir O O Ir O O Ir O O Ir O O Ir O O Ir O", "substrate_atoms": 84, "positions_from_the_learned_potential_A": [[-6.09, 0.49, 7.13], [-8.12, 6.75, 7.09], [-8.12, 2.21, 7.56], [-6.09, 4.12, 7.55], [-8.12, 2.31, 10.2], [-6.09, 8.61, 10.3], [-6.09, 4.22, 10.31], [-4.06, 6.06, 10.52], [-6.09, 4.15, 13.09], [-8.12, 1.56, 13.31], [-8.12, 6.03, 13.31], [-6.09, 7.9, 13.53], [-8.12, 6.0, 16.08], [-6.09, 3.4, 16.3], [-6.09, 7.87, 16.3], [-4.06, 0.81, 16.53], [-6.09, 7.84, 19.08], [-8.12, 5.25, 19.3], [-8.12, 0.78, 19.3], [-6.09, 2.65, 19.52], [-8.12, 0.73, 22.02], [-6.09, 7.08, 22.29], [-6.09, 2.64, 22.29], [-4.06, 4.51, 22.66], [-6.1, 2.39, 24.91], [-7.96, 8.64, 25.21], [-8.17, 4.09, 25.5], [-6.06, 6.11, 26.37], [-2.03, 0.49, 7.13], [-4.06, 6.75, 7.09], [-4.06, 2.21, 7.56], [-2.03, 4.12, 7.55], [-4.06, 2.31, 10.2], [-2.03, 8.61, 10.3], [-2.03, 4.22, 10.31], [-0.0, 6.06, 10.52], [-2.03, 4.15, 13.09], [-4.06, 1.56, 13.31], [-4.06, 6.03, 13.31], [-2.03, 7.9, 13.53], [-4.06, 6.0, 16.08], [-2.03, 3.4, 16.3], [-2.03, 7.87, 16.3], [-0.0, 0.81, 16.53], [-2.03, 7.84, 19.08], [-4.06, 5.25, 19.3], [-4.06, 0.78, 19.3], [-2.03, 2.65, 19.52], [-4.07, 0.73, 22.02], [-2.03, 7.07, 22.38], [-2.04, 2.62, 22.3], [-12.18, 4.48, 22.53], [-2.02, 2.35, 24.97], [-4.18, 8.66, 25.22], [-4.03, 4.08, 25.54], [-1.94, 6.05, 25.95], [-10.15, 0.49, 7.13], [-12.18, 6.75, 7.09], [-0.0, 2.21, 7.56], [-10.15, 4.12, 7.55], [-12.19, 2.31, 10.2], [-10.15, 8.61, 10.3], [-10.16, 4.22, 10.31], [-8.12, 6.06, 10.52], [-10.15, 4.15, 13.09], [-12.19, 1.56, 13.31], [-12.19, 6.03, 13.31], [-10.15, 7.9, 13.53], [-12.19, 6.0, 16.08], [-10.15, 3.4, 16.3], [-10.15, 7.87, 16.3], [-8.12, 0.81, 16.53], [-10.15, 7.84, 19.08], [-12.19, 5.25, 19.3], [-12.19, 0.78, 19.3], [-10.15, 2.65, 19.52], [-12.19, 0.74, 22.0], [-10.15, 7.08, 22.4], [-10.15, 2.61, 22.3], [-8.13, 4.52, 22.64], [-10.15, 2.34, 24.96], [-0.01, 8.6, 25.03], [-12.18, 4.16, 25.36], [-10.22, 6.05, 25.95], [-1.48, 2.49, 40.91], [-3.01, 3.0, 39.86], [-1.48, 3.95, 38.98], [-3.0, 1.74, 38.4], [-1.48, 0.81, 37.55], [-3.0, 4.37, 36.67], [-1.48, 2.15, 36.14], [-3.0, 3.04, 35.25], [-1.48, 3.91, 34.37], [-3.0, 1.68, 33.85], [-1.47, 0.77, 32.94], [-3.0, 4.39, 32.12], [-1.46, 2.15, 31.55], [-2.99, 3.08, 30.71], [-1.5, 4.02, 29.83], [-3.01, 1.73, 29.34], [-1.49, 0.83, 28.47], [-3.24, 4.09, 27.59], [-1.48, 6.96, 40.91], [-3.01, 7.47, 39.86], [-1.48, 8.42, 38.98], [-3.0, 6.21, 38.4], [-1.48, 5.28, 37.55], [-3.0, 8.84, 36.67], [-1.48, 6.62, 36.14], [-3.0, 7.5, 35.25], [-1.48, 8.38, 34.37], [-3.0, 6.15, 33.85], [-1.48, 5.27, 32.97], [-2.99, 8.8, 32.06], [-1.48, 6.52, 31.45], [-3.02, 7.44, 30.59], [-1.49, 8.29, 29.7], [-3.16, 6.19, 28.99], [-1.59, 5.17, 28.19], [-3.02, 0.25, 27.44], [-4.53, 2.49, 40.91], [-6.05, 3.0, 39.86], [-4.53, 3.95, 38.98], [-6.05, 1.74, 38.4], [-4.53, 0.81, 37.55], [-6.05, 4.37, 36.67], [-4.53, 2.15, 36.14], [-6.05, 3.04, 35.25], [-4.53, 3.91, 34.37], [-6.05, 1.68, 33.85], [-4.51, 0.78, 32.97], [-6.05, 4.39, 32.14], [-4.5, 2.15, 31.6], [-6.05, 3.05, 30.77], [-4.54, 4.03, 29.96], [-6.05, 1.69, 29.42], [-4.54, 0.84, 28.5], [-6.03, 3.72, 27.64], [-4.53, 6.96, 40.91], [-6.05, 7.47, 39.86], [-4.53, 8.42, 38.98], [-6.05, 6.21, 38.4], [-4.53, 5.28, 37.55], [-6.05, 8.84, 36.67], [-4.53, 6.62, 36.14], [-6.05, 7.5, 35.25], [-4.53, 8.38, 34.37], [-6.05, 6.15, 33.85], [-4.52, 5.27, 32.98], [-6.05, 8.85, 32.12], [-4.53, 6.59, 31.55], [-6.05, 7.53, 30.72], [-4.53, 8.44, 29.87], [-6.05, 6.35, 29.2], [-4.78, 5.12, 28.31], [-6.05, 0.3, 27.4], [-7.58, 2.49, 40.91], [-9.1, 3.0, 39.86], [-7.58, 3.95, 38.98], [-9.1, 1.74, 38.4], [-7.57, 0.81, 37.55], [-9.1, 4.37, 36.67], [-7.57, 2.15, 36.14], [-9.1, 3.04, 35.25], [-7.57, 3.91, 34.37], [-9.1, 1.68, 33.85], [-7.59, 0.78, 32.97], [-9.1, 4.39, 32.12], [-7.6, 2.15, 31.6], [-9.11, 3.08, 30.71], [-7.56, 4.02, 29.95], [-9.1, 1.73, 29.34], [-7.57, 0.84, 28.5], [-8.86, 4.09, 27.58], [-7.58, 6.96, 40.91], [-9.1, 7.47, 39.86], [-7.58, 8.42, 38.98], [-9.1, 6.21, 38.4], [-7.57, 5.28, 37.55], [-9.1, 8.84, 36.67], [-7.57, 6.62, 36.14], [-9.1, 7.5, 35.25], [-7.57, 8.38, 34.37], [-9.1, 6.15, 33.85], [-7.58, 5.27, 32.98], [-9.11, 8.79, 32.06], [-7.57, 6.59, 31.55], [-9.08, 7.44, 30.59], [-7.57, 8.44, 29.87], [-8.94, 6.18, 28.99], [-7.31, 5.1, 28.3], [-9.08, 0.26, 27.43], [-10.62, 2.49, 40.91], [-12.15, 3.0, 39.86], [-10.62, 3.95, 38.98], [-12.14, 1.74, 38.4], [-10.62, 0.81, 37.55], [-12.14, 4.37, 36.67], [-10.62, 2.15, 36.14], [-12.14, 3.04, 35.25], [-10.62, 3.91, 34.37], [-12.14, 1.68, 33.85], [-10.63, 0.77, 32.94], [-12.14, 4.39, 32.1], [-10.64, 2.15, 31.55], [-12.14, 3.09, 30.68], [-10.61, 4.02, 29.83], [-12.15, 1.73, 29.31], [-10.62, 0.83, 28.47], [-12.15, 4.15, 27.51], [-10.62, 6.96, 40.91], [-12.15, 7.47, 39.86], [-10.62, 8.42, 38.98], [-12.14, 6.21, 38.4], [-10.62, 5.28, 37.55], [-12.14, 8.84, 36.67], [-10.62, 6.62, 36.14], [-12.14, 7.5, 35.25], [-10.62, 8.38, 34.37], [-12.14, 6.15, 33.85], [-10.62, 5.27, 32.96], [-12.14, 8.78, 32.03], [-10.61, 6.52, 31.45], [-12.14, 7.41, 30.54], [-10.6, 8.29, 29.69], [-12.14, 6.17, 28.93], [-10.51, 5.16, 28.19], [-12.15, 0.23, 27.46]], "relaxed_positions_A": [[-6.09, 0.49, 7.13], [-8.12, 6.75, 7.09], [-8.12, 2.21, 7.56], [-6.09, 4.12, 7.55], [-8.12, 2.31, 10.2], [-6.09, 8.61, 10.3], [-6.09, 4.22, 10.31], [-4.06, 6.06, 10.52], [-6.09, 4.15, 13.09], [-8.12, 1.56, 13.31], [-8.12, 6.03, 13.31], [-6.09, 7.9, 13.53], [-8.12, 6.0, 16.08], [-6.09, 3.4, 16.3], [-6.09, 7.87, 16.3], [-4.06, 0.81, 16.53], [-6.09, 7.84, 19.08], [-8.12, 5.25, 19.3], [-8.12, 0.78, 19.3], [-6.09, 2.65, 19.52], [-8.11, 0.71, 22.05], [-6.09, 7.05, 22.26], [-6.09, 2.6, 22.31], [-4.04, 4.49, 22.69], [-6.09, 2.36, 24.99], [-7.95, 8.58, 25.18], [-8.15, 4.09, 25.5], [-6.07, 6.11, 26.29], [-2.03, 0.49, 7.13], [-4.06, 6.75, 7.09], [-4.06, 2.21, 7.56], [-2.03, 4.12, 7.55], [-4.06, 2.31, 10.2], [-2.03, 8.61, 10.3], [-2.03, 4.22, 10.31], [-0.0, 6.06, 10.52], [-2.03, 4.15, 13.09], [-4.06, 1.56, 13.31], [-4.06, 6.03, 13.31], [-2.03, 7.9, 13.53], [-4.06, 6.0, 16.08], [-2.03, 3.4, 16.3], [-2.03, 7.87, 16.3], [0.0, 0.81, 16.53], [-2.03, 7.84, 19.08], [-4.06, 5.25, 19.3], [-4.06, 0.78, 19.3], [-2.03, 2.65, 19.52], [-4.06, 0.71, 22.05], [-2.02, 7.05, 22.36], [-2.03, 2.58, 22.32], [-12.18, 4.46, 22.55], [-2.0, 2.32, 25.08], [-4.2, 8.58, 25.19], [-4.02, 4.08, 25.51], [-1.92, 6.1, 25.93], [-10.15, 0.49, 7.13], [-12.18, 6.75, 7.09], [-0.0, 2.21, 7.56], [-10.15, 4.12, 7.55], [-12.19, 2.31, 10.2], [-10.15, 8.61, 10.3], [-10.16, 4.22, 10.31], [-8.12, 6.06, 10.52], [-10.15, 4.15, 13.09], [-12.19, 1.56, 13.31], [-12.19, 6.03, 13.31], [-10.15, 7.9, 13.53], [-12.19, 6.0, 16.08], [-10.15, 3.4, 16.3], [-10.15, 7.87, 16.3], [-8.12, 0.81, 16.53], [-10.15, 7.84, 19.08], [-12.19, 5.25, 19.3], [-12.19, 0.78, 19.3], [-10.15, 2.65, 19.52], [-12.18, 0.72, 22.02], [-10.15, 7.05, 22.36], [-10.15, 2.58, 22.32], [-8.13, 4.49, 22.68], [-10.16, 2.32, 25.08], [0.01, 8.6, 25.0], [-12.17, 4.18, 25.37], [-10.22, 6.1, 25.93], [-1.49, 2.51, 40.82], [-3.01, 3.02, 39.76], [-1.49, 3.97, 38.89], [-3.01, 1.76, 38.31], [-1.49, 0.83, 37.46], [-3.01, 4.39, 36.58], [-1.49, 2.17, 36.05], [-3.01, 3.06, 35.16], [-1.49, 3.94, 34.28], [-3.01, 1.7, 33.76], [-1.48, 0.8, 32.86], [-3.0, 4.39, 32.04], [-1.47, 2.16, 31.45], [-3.0, 3.08, 30.6], [-1.5, 4.04, 29.76], [-3.02, 1.78, 29.19], [-1.5, 0.87, 28.32], [-3.23, 4.14, 27.58], [-1.49, 6.98, 40.82], [-3.01, 7.49, 39.76], [-1.49, 8.44, 38.89], [-3.01, 6.23, 38.31], [-1.49, 5.3, 37.46], [-3.01, 8.86, 36.58], [-1.49, 6.64, 36.05], [-3.01, 7.53, 35.16], [-1.49, 8.4, 34.28], [-3.01, 6.17, 33.76], [-1.49, 5.3, 32.87], [-3.0, 8.81, 32.0], [-1.49, 6.53, 31.34], [-3.03, 7.48, 30.51], [-1.5, 8.5, 29.75], [-3.15, 6.27, 28.92], [-1.59, 5.24, 28.15], [-3.03, 0.12, 27.42], [-4.54, 2.51, 40.82], [-6.06, 3.02, 39.76], [-4.54, 3.97, 38.89], [-6.06, 1.76, 38.31], [-4.53, 0.83, 37.46], [-6.06, 4.39, 36.58], [-4.54, 2.17, 36.05], [-6.06, 3.06, 35.16], [-4.54, 3.94, 34.28], [-6.06, 1.7, 33.76], [-4.52, 0.81, 32.88], [-6.06, 4.4, 32.05], [-4.51, 2.17, 31.49], [-6.06, 3.07, 30.65], [-4.54, 4.07, 29.88], [-6.06, 1.74, 29.26], [-4.54, 0.86, 28.37], [-6.05, 3.81, 27.68], [-4.54, 6.98, 40.82], [-6.06, 7.49, 39.76], [-4.54, 8.44, 38.89], [-6.06, 6.23, 38.31], [-4.53, 5.3, 37.46], [-6.06, 8.86, 36.58], [-4.54, 6.64, 36.05], [-6.06, 7.53, 35.16], [-4.54, 8.4, 34.28], [-6.06, 6.17, 33.76], [-4.53, 5.29, 32.89], [-6.06, 8.86, 32.07], [-4.54, 6.6, 31.43], [-6.06, 7.57, 30.62], [-4.54, 8.6, 29.9], [-6.06, 6.51, 29.04], [-4.78, 5.2, 28.26], [-6.06, 0.16, 27.4], [-7.58, 2.51, 40.82], [-9.11, 3.02, 39.76], [-7.58, 3.97, 38.89], [-9.1, 1.76, 38.31], [-7.58, 0.83, 37.46], [-9.1, 4.39, 36.58], [-7.58, 2.17, 36.05], [-9.1, 3.06, 35.16], [-7.58, 3.94, 34.28], [-9.1, 1.7, 33.76], [-7.59, 0.81, 32.88], [-9.11, 4.39, 32.04], [-7.6, 2.17, 31.49], [-9.12, 3.08, 30.6], [-7.58, 4.07, 29.88], [-9.1, 1.78, 29.19], [-7.57, 0.86, 28.37], [-8.89, 4.14, 27.57], [-7.58, 6.98, 40.82], [-9.11, 7.49, 39.76], [-7.58, 8.44, 38.89], [-9.1, 6.23, 38.31], [-7.58, 5.3, 37.46], [-9.1, 8.86, 36.58], [-7.58, 6.64, 36.05], [-9.1, 7.53, 35.16], [-7.58, 8.4, 34.28], [-9.1, 6.17, 33.76], [-7.58, 5.29, 32.89], [-9.12, 8.81, 32.0], [-7.58, 6.6, 31.43], [-9.09, 7.48, 30.51], [-7.58, 8.6, 29.9], [-8.97, 6.27, 28.92], [-7.34, 5.19, 28.25], [-9.09, 0.12, 27.42], [-10.63, 2.51, 40.82], [-12.15, 3.02, 39.76], [-10.63, 3.97, 38.89], [-12.15, 1.76, 38.31], [-10.63, 0.83, 37.46], [-12.15, 4.39, 36.58], [-10.63, 2.17, 36.05], [-12.15, 3.06, 35.16], [-10.63, 3.94, 34.28], [-12.15, 1.7, 33.76], [-10.64, 0.8, 32.86], [-12.15, 4.39, 32.02], [-10.64, 2.16, 31.45], [-12.15, 3.09, 30.57], [-10.62, 4.04, 29.76], [-12.15, 1.79, 29.16], [-10.62, 0.87, 28.32], [-12.15, 4.19, 27.53], [-10.63, 6.98, 40.82], [-12.15, 7.49, 39.76], [-10.63, 8.44, 38.89], [-12.15, 6.23, 38.31], [-10.63, 5.3, 37.46], [-12.15, 8.86, 36.58], [-10.63, 6.64, 36.05], [-12.15, 7.53, 35.16], [-10.63, 8.4, 34.28], [-12.15, 6.17, 33.76], [-10.63, 5.3, 32.87], [-12.15, 8.8, 31.96], [-10.63, 6.53, 31.34], [-12.15, 7.47, 30.46], [-10.62, 8.5, 29.74], [-12.15, 6.25, 28.88], [-10.53, 5.24, 28.15], [-12.15, 0.06, 27.46]], "largest_force_eV_per_A": 0.06}, "run_times": ["structure search with the learned potential PET-MAD and D3 (228 atoms): 476 s on 16 vCPUs (AMD EPYC).", "r²SCAN+rVV10 potentials and edges of a bulk crystal in our DFT code (4 atoms): 5 s on 16 vCPUs (AMD EPYC).", "HSE06 band edges of a bulk crystal in our DFT code (4 atoms): 20 s on 16 vCPUs (AMD EPYC).", "r²SCAN+rVV10 relaxation of a slab in our DFT code, 3 runs (84 to 228 atoms): 92 to 1,389 s each on 16 vCPUs (AMD EPYC, Intel Xeon).", "r²SCAN+rVV10 single point of a slab in our DFT code (228 atoms): 579 s on 60 vCPUs (Intel Xeon).", "r²SCAN+rVV10 single point of a slab in our DFT code, 2 runs (84 to 144 atoms): 192 to 306 s each on 16 vCPUs (Intel Xeon)."]}